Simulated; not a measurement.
{"formula": "La2Ni9Al16", "space_group": "Immm", "property": "plasma frequency and Fermi velocity", "method": {"name": "r²SCAN", "program": "The DFT code and BoltzTraP2 26.3.1", "known_error": "In our tests on 28 metals, its plasma frequencies missed the measured ones by 13% in the median and were mostly too high, most of all in the magnets Fe and FeSn, at 1.7 and 2.6 times the measured."}, "notes": ["BoltzTraP2 interpolated the bands from 1781 irreducible k-points. The sums over the Fermi surface are at 300 K, without spin–orbit coupling. The plasma frequency is Drude's, unscreened. All electrons are taken to have one mean free path λ, which isn't calculated. Correlations that make electrons heavier are left out."], "values": {"plasma_frequency_eV": 3.97, "rms_fermi_velocity_1e5_m_per_s": 5.42, "resistivity_times_mean_free_path_1e-16_ohm_m2": 17.8, "lowest_plasma_frequency_eV": 2.31, "highest_plasma_frequency_eV": 5.58, "resistivity_times_mean_free_path_along_best_axis_1e-16_ohm_m2": 9.49, "resistivity_times_mean_free_path_along_worst_axis_1e-16_ohm_m2": 47.5}, "structure": {"cell": {"a": 4.037, "b": 11.256, "c": 17.674}, "sites": [["La", "4i", 0, 0, 0.2284], ["Ni", "2a", 0, 0, 0], ["Ni", "4h", 0, 0.2734, 0.5], ["Ni", "4j", 0.5, 0, 0.3795], ["Ni", "8l", 0, 0.3121, 0.3428], ["Al", "4g", 0, 0.3829, 0], ["Al", "4j", 0.5, 0, 0.0812], ["Al", "8l", 0, 0.1213, 0.3968], ["Al", "8l", 0, 0.1719, 0.0795], ["Al", "8l", 0, 0.303, 0.2045]], "relaxed_in": "r²SCAN", "starting_structure": "a guess, made by putting other elements into a known structure and scaling its cell"}, "ground_state": {"method": "r²SCAN", "program": "dft", "energy_above_hull_meV_per_atom": 33, "magnetic_order": "none"}, "notes_on_the_results": {"notes": ["The plasma frequency is 5.58 eV along a, 3.29 along b and 2.31 along c, with a root mean square of 3.97. On their own k-mesh, these sums have 0.31 states per eV and atom at the Fermi level.", "The resistivity times λ is 9.49 × 10⁻¹⁶ Ω m² along a, 23.9 along b and 47.5 along c, with a harmonic mean of 17.8."]}, "run_times": {"this_property": ["r²SCAN single point with band energies, 11 runs (27 atoms, 144 k-points): from 16 s (bands at 98 k-points) to 2.6 min (bands at 594 k-points) on 16 vCPUs, summing to 15 min.", "BoltzTraP2, band interpolation and Boltzmann transport, 5 runs (27 atoms, 13 bands): from 3 s (44 irreducible k-points) to 16 s (1,781 irreducible k-points) on 4 vCPUs (Intel Xeon), summing to 32 s.", "Together these used 3.9 vCPU-hours."]}}